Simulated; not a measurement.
{"formula": "VS4At", "space_group": "P-1", "property": "magnetic ordering temperature, exchange couplings and magnons", "method": {"name": "r²SCAN linear response, with a classical Monte Carlo", "program": "The DFT code and UppASD 6.0.2"}, "notes": ["These values belong to the calculated collinear order, which may well not be the real one, and another order would have others.", "The spins are turned slightly, with all the electrons free to relax, and the energy is mapped on E = −Σ J e·e over pairs of unit vectors, so a positive J favours parallel spins.", "The model leaves out anisotropy, which can hold a collinear order against a small gain.", "The Curie–Weiss temperature is much rougher than an ordering temperature, and can have the wrong sign where couplings compete.", "A coupling's neighbours are the number of such pairs that an atom of its first site has, on average.", "The values leave out spin–orbit coupling.", "The remaining notes are on the crystal's structure and ground state.", "Nearly all the compounds of At from which the hull is built are copies of like elements' compounds, so a missing competing phase is likelier than usual.", "Spin–orbit coupling, left out unless a result names it, is strong in At. In our r²SCAN tests it raised four astatides' formation energies by 0.2 eV per At atom, lowered KAtF₄'s by as much, and narrowed the astatides' gaps by up to 0.9 eV.", "Without a U, r²SCAN+rVV10 can turn an insulating sulfide or selenide with moments into a metal, as r²SCAN did GaV₄S₈ in our tests, though most such metals had no gap in HSE06 either.", "r²SCAN+rVV10 can give a metal moments that are too large, or that the real one lacks, and can choose the wrong order."], "caution": "Some of these results are doubtful; see the notes after them.", "values": {"neel_temperature_K": null, "mean_field_temperature_K": null, "curie_weiss_temperature_K": -350, "model_keeps_the_order": false, "magnon_bandwidth_meV": null, "mean_spins_with_what_they_induce_μB": {"V": 0.49}, "chief_couplings": [{"pair": "V–V", "distance_Å": 3.05, "neighbours": 2, "spins": "opposed", "J_meV": -46.0}, {"pair": "V–V", "distance_Å": 6.1, "neighbours": 2, "spins": "parallel", "J_meV": -3.2}, {"pair": "V–V", "distance_Å": 6.78, "neighbours": 2, "spins": "parallel", "J_meV": 0.5}, {"pair": "V–V", "distance_Å": 9.15, "neighbours": 2, "spins": "opposed", "J_meV": 5.4}, {"pair": "V–V", "distance_Å": 9.15, "neighbours": 2, "spins": "opposed", "J_meV": 0.0}, {"pair": "V–V", "distance_Å": 12.2, "neighbours": 2, "spins": "parallel", "J_meV": -6.0}]}, "structure": {"cell": {"a": 6.1, "b": 6.782, "c": 8.003, "alpha": 97.91, "beta": 102.39, "gamma": 100.49}, "sites": [["V", "2i", 0.2505, 0.0005, 0.4994], ["S", "2i", 0.0153, 0.8358, 0.6682], ["S", "2i", 0.0828, 0.2831, 0.591], ["S", "2i", 0.423, 0.9625, 0.2529], ["S", "2i", 0.475, 0.7589, 0.5877], ["At", "2i", 0.2515, 0.4624, 0.0314]], "relaxed_in": "r²SCAN+rVV10", "starting_structure": "a guess, made by putting other elements into another crystal's structure, with its cell estimated from like compounds, by learned potentials and a fit to DFT's volumes"}, "ground_state": {"method": "r²SCAN+rVV10", "program": "dft", "energy_above_hull_meV_per_atom": 24, "magnetic_order": "antiferromagnetic"}, "notes_on_the_results": {"notes": ["In this calculation it is a metal.", "All of one atom's couplings add up to: V +75.2 meV. In such a sum each counts as positive where it favours this order. The model fades them out between 7 and 14 Å, and each sum is of the faded ones, though the chief couplings are given whole. In the model, parallel spins lie 83 meV per spin above this order, with the structure held.", "Cooled in UppASD, the model ends in a spiral or canted state, 1.5 meV per spin below this order. That gain is 3.7% of the cooled state's energy. In that state the V–V pairs at 3.05 Å that are opposed in this order have a mean cosine of −0.88, and the V–V pairs at 9.15 Å that are opposed in this order have a mean cosine of +0.09.", "In a classical Monte Carlo (UppASD) the cooled state orders at 18 K, against 302 K in mean field. Since that state isn't the collinear order that was calculated, neither of its temperatures is given as a value. Couplings from small turns may not hold so far from the calculated order, so they suggest only that turning some spins would lower it. Its couplings of over a twentieth of the strongest join the spins only into chains. The Monte Carlo's figure then rests on what little holds the order together, and on the shape of the sample that was simulated, so it isn't given as a value. Whether and where the real crystal orders would also depend on quantum fluctuations and on the anisotropy, which is left out.", "The response is on a k-mesh of 96 points, with a smearing of 0.05 eV. The DFT code warned that this smearing is too wide for a gap on that mesh, so the couplings may be far from those at 0 K. The DFT code warned that this mesh is coarse for partly filled bands, so the couplings may be far off.", "The remaining notes are on the crystal's structure and ground state.", "Spin–orbit coupling takes the ground state's density of states at the Fermi level from 0.23 to 0.18 per eV per atom."]}, "run_times": {"this_property": ["r²SCAN single point (12 atoms, 60 k-points, spin-polarised, light settings): 30 s on 16 vCPUs (Intel Xeon).", "r²SCAN single point with exchange couplings (12 atoms, 96 k-points, spin-polarised): 11 min on 8 vCPUs (Intel Xeon).", "UppASD, classical Heisenberg Monte Carlo temperature scan with the model's ground state (2 spins and 70 couplings per cell, supercells of some thousands of spins): 2.6 min on 2 vCPUs (AMD EPYC).", "Together these used 99 vCPU-minutes."]}}